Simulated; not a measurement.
{"formula": "Nb3Ag", "space_group": "Cmmm", "property": "orbital make-up of the electronic states", "method": {"name": "r²SCAN, with Löwdin's projections of the states", "program": "our DFT code", "known_error": "In our tests on 61 crystals, our DFT code and VASP agreed within 0.05 eV on a centre and 1 point on a share nine times in ten, but another choice of orbitals often changes a share by 10 to 60% of itself, and typically moves a centre by 0.1 eV, or by 0.3 for an early metal's d and 0.7 for a metal's p."}, "notes": ["Our DFT code projects the states on free atoms' orbitals, made orthogonal by Löwdin's method, and our own script averages over energy, so counts and shares are approximate.", "A shell's centre is the mean energy of the middle 80% of its filled states, over all its element's atoms, and its marks are the means around their 10% and 90% points. Its count includes its share of the bonds, so a formally empty shell has one too.", "Energies are from the Fermi level, and states are counted down to −12 eV, or −17 for Nb 4d. A shell may have gaps between its marks, so its centre is a mean and needn't be a level. Weight in a distant band can pull a mark far out, and the centre too.", "Densities of states are of both spins, and are converged to about 5%, except beside narrow peaks and in dips. Those at the Fermi level are averaged over about 0.1 eV, so beside a steep edge they take in its tail.", "The rest of the states lies in shells that aren't named, such as most elements' outer s, or in no orbital, as between the atoms. Most metals' empty p shells aren't projected on, so their neighbours' counts and shares take in part of that weight."], "structure": {"cell": {"a": 3.378, "b": 4.41, "c": 9.532}, "sites": [["Nb", "2a", 0, 0, 0], ["Nb", "4l", 0, 0.5, 0.2475], ["Ag", "2d", 0, 0, 0.5]], "relaxed_in": "r²SCAN", "starting_structure": "a guess, made by putting other elements into another crystal's structure, and relaxing or resizing it with learned potentials"}, "values": {"filled_shells": {"Nb 4d": {"electrons_per_atom": 4.3, "centre_eV": -1.82, "lower_mark_eV": -3.7, "upper_mark_eV": -0.5}, "Ag 4d": {"electrons_per_atom": 9.7, "centre_eV": -5.2, "lower_mark_eV": -6.1, "upper_mark_eV": -3.7}}, "states_at_the_fermi_level_per_eV_per_atom": 0.67, "mean_states_per_eV_per_atom_in_ranges_from_the_fermi_level": {"−1.5 to 0 eV": 1.04, "−0.3 to 0 eV": 0.73, "0 to 0.3 eV": 0.74, "0 to 1.5 eV": 0.67}, "shares_at_the_fermi_level_percent": {"Nb 4d": 77, "Ag 4d": 2, "the rest": 20}, "states_at_the_fermi_level_per_eV_per_atom_of_its_element": {"Nb 4d": 0.69, "Ag 4d": 0.067}}, "ground_state": {"method": "r²SCAN", "program": "our DFT code", "energy_above_hull_meV_per_atom": 66, "magnetic_order": "none"}, "notes_on_the_results": {"notes": ["Within 1.5 eV of the Fermi level the density of states, per eV and atom and averaged over about 0.1 eV, is highest (1.45) at the lower end of that range. Within 1.5 eV of the Fermi level it is lowest (0.50) at the upper end of that range."]}, "run_times": {"this_property": ["Our DFT code, r²SCAN single point with density of states (4 atoms, 676 k-points, 4,032-point k-mesh for the density of states): 26 s on 4 vCPUs (AMD EPYC)."]}}